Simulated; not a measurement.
{"property": "structure and energy of a dislocation's core", "host": "GaAs", "host_structure": "zinc-blende", "dislocation": "perfect screw dislocation", "burgers_vector": "1/2⟨110⟩, 4.01 Å long", "line": "⟨110⟩", "form": "a bonding from a further search, split or spread over 8 Å", "series": "The perfect screw dislocation by host and by form, and the dislocations of GaAs.", "cell": "A periodic cell of 288 atoms, 8.0 Å long along the line, has two straight dislocations of opposite sign. Each lies 20 Å from the nearest other, and the cell was strained to cancel its mean stress, except along the line. They were begun undissociated, and the cell is too small for widely split partials.", "method": "Plane-wave PAW DFT, at 0 K, with no vibrations or spin–orbit coupling. Every run has a cutoff of 330 eV (the middle of its fade, and below the program's default for many elements), with the DFT code's larger frozen core for As, and Gaussian smearing of 0.01 eV. r²SCAN relaxed the structures, at its own lattice. The values in HSE06 and a dielectric-dependent r²SCAN hybrid (8.6% exact exchange, which is 1/ε∞ in r²SCAN) are single points on those. Each supercell's energy follows the DFT code's search for lower electronic states, magnetic ones included. Forces are under 0.005 eV/Å on a 1×1×2 k-mesh that is shifted by a quarter step. The final energies and bands are on Γ-centred meshes, of 1×1×6 in r²SCAN, and 1×1×4 in HSE06 and the dielectric-dependent r²SCAN hybrid.", "search": "Classical potentials, fitted to other crystals of this sort or to this one, relaxed 7580 starts from elasticity, some after heating. DFT relaxed 2 of their low or well-known forms. It also relaxed 3 from further searches in this crystal or its relatives, by DFT or with a potential's help. The learned potential PET-MAD then relaxed 320 random leaps from the lowest, and DFT relaxed 2 of its other forms. Only neutral, stoichiometric cells of this period were tried.", "definition": "Energies are for each Å of one dislocation, as the mean of the two. The excess is over the same atoms in the perfect crystal, and depends on this cell. The core's energy is that less the array's anisotropic elastic energy, such that a lone dipole of width d along x has 2 E_core + 2 K ln(d/b). So it depends on the choice of b as the core's radius. The excess volume is the cell's over the crystal's for the same atoms, at the crystal's length along the line. Forms are compared by the core's energy, with r²SCAN's elastic energies in every method.", "known_errors": "This kind of calculation missed its check against measurements. Only 4 of 11 HSE06 level depths were within a factor of 1.5 (median error 61%), and those of partials in CdTe, ZnSe and GaN, which charge each other in these cells, were 680–850% too deep. r²SCAN matched 9 of 11 imaged forms, no better than guessing, missing AlN's edge and GaN's mixed core. Two spacings in CdTe were 1% and 11% too wide. Energies and bond lengths are unchecked. For the lowest forms of 12 partials and Lomer dislocations, a cell with 1.8 times the atoms changed the core's energy by 0.005 eV/Å (2%) on average, and the array's HSE06 gap by 0.05 eV (5%). Split and metallic cores can change several times as much. In 19 random cases, twice as many leaps from another seed found a lower form twice, by up to 0.015 eV/Å (4%), and once missed the first search's, by 0.07 eV/Å (12%). In 58 tests of r²SCAN, PBEsol and RPBE on small cells, these settings gave forces within 0.5% of those at 600 eV with the default cores.", "doubts": ["Some of these results are doubtful; see the notes after them."], "excess_energy_eV_per_ang": {"r²SCAN": 0.764, "HSE06": 0.754, "dielectric-dependent r²SCAN hybrid": 0.792}, "agreement": "They span 0.038 eV/Å, or 5% of their mean size.", "in_r²SCAN": {"core_energy_eV_per_ang": 0.377, "elastic_energy_eV_per_ang": 0.387, "prefactor_K_eV_per_ang": 0.358, "excess_volume_ang3_per_ang": 3.2, "crystal": {"lattice_ang": {"a": 5.669}, "stiffness_GPa": {"C11": 117, "C12": 50, "C44": 60}}}, "forms": {"energy_over_r²SCAN's_lowest_form_eV_per_ang": {"a bonding from a further search, split or spread over 8 Å": {"r²SCAN": 0.0, "HSE06": 0.0, "dielectric-dependent r²SCAN hybrid": 0.0}, "glide set, reconstructed with a double period": {"r²SCAN": 0.035, "HSE06": 0.043, "dielectric-dependent r²SCAN hybrid": 0.039}, "shuffle set, in the middle of a six-membered ring (rings as seen along the line)": {"r²SCAN": 0.074, "HSE06": 0.083, "dielectric-dependent r²SCAN hybrid": 0.077}}, "agreement": "No method puts another form more than 0.005 eV/Å below r²SCAN's lowest."}, "Kohn_Sham_levels": {"about": "In eV above the perfect crystal's valence edge, as the potential at the atoms farthest from the cores places it, and at the mesh's k-points. They include the shifts from the array's strain. Where has_gap is false, bands overlap or are partly filled. bands has up to four filled and four empty ones that reach into the gap (in a magnetic cell each is one spin's), each as its lowest and highest level, its filling, and at its end nearest mid-gap its shares within 2.3 bonds of each core (where an even spread gives 0.13).", "r²SCAN": {"crystal's_gap": 0.96, "highest_filled_level": 0.12, "lowest_empty_level": 0.83, "has_gap": true}, "HSE06": {"crystal's_gap": 1.36, "highest_filled_level": 0.13, "lowest_empty_level": 1.21, "has_gap": true, "bands": [[-0.15, 0.05, 1.0, 0.13, 0.13], [-0.11, 0.13, 1.0, 0.1, 0.1], [1.21, 1.62, 0.0, 0.16, 0.16]]}, "dielectric-dependent r²SCAN hybrid": {"crystal's_gap": 1.37, "highest_filled_level": 0.13, "lowest_empty_level": 1.21, "has_gap": true}}, "structure_in_r²SCAN": {"about": "z is along the line, and y normal to {111}. The atoms nearest to a core are given as element, x, y and z in Å from its middle, and Löwdin charge in e (less the cell's mean). Atoms count as bonded within 1.2 times the crystal's bond, and like ones that share no unlike neighbour within 1.22 times their covalent radii's sum and 1.4 bonds (1.5 if both lack a neighbour).", "cell_ang": [[21.41, -19.67, 2.0], [20.51, 19.67, -2.01], [0.0, 0.0, 8.02]], "one of the two cores": {"period_ang": 8.02, "in_8.02_ang_of_line": {"rings_of_3_4_5_or_7_atoms": {"5": 6}, "atoms_without_their_four_usual_neighbours": {"As bonded to 1 As and 3 Ga": 2, "Ga bonded to 3 As and 1 Ga": 2}}, "shortest_and_longest_bonds_ang": {"Ga–As": [2.4, 2.6], "As–As": [2.52, 2.52], "Ga–Ga": [2.49, 2.49]}, "least_and_greatest_bond_angle_deg": [87, 129], "least_and_greatest_Voronoi_volume_percent_over_the_crystal's": [-4.1, 8.8], "atoms": ["Ga 0.50 0.20 3.17 0.07", "Ga 0.52 0.27 7.42 0.08", "As -0.43 -0.60 5.31 -0.08", "As -0.87 -0.55 1.26 -0.09", "Ga -2.58 0.50 4.84 -0.02", "As 2.61 -0.83 0.26 0.01", "As 2.63 -0.85 2.77 0.02", "As 0.89 2.66 3.10 -0.09", "Ga -2.77 0.51 2.36 -0.03", "As 0.89 2.69 7.13 -0.09", "Ga -0.87 -3.03 5.05 0.09", "Ga -0.97 -3.02 1.04 0.09", "Ga -0.29 3.56 1.18 0.08", "Ga -0.25 3.56 5.15 0.08", "As -2.61 2.81 1.45 -0.08", "As -2.57 2.87 5.42 -0.07", "As 0.22 -3.91 7.12 -0.07", "As 0.20 -3.94 3.06 -0.07", "Ga 2.55 -3.19 7.47 0.07", "Ga 2.54 -3.26 3.25 0.06", "As -4.61 -0.49 5.93 -0.09"]}}, "notes_on_the_results": {"doubts": ["A core is split or spread over 8 Å, so its parts lie nearer to the other dislocation than its middle does, and its energy depends on this cell more than a compact one's.", "The lowest form here is split into two 30° partials, side by side. "]}, "run_times": ["r²SCAN relaxations of a clean dipole's atoms and cell, in the DFT code, 5 runs (288 atoms): 1,745 to 3,738 s each on 16 vCPUs (AMD EPYC, Intel Xeon).", "r²SCAN single point of a clean dipole, with a search for lower electronic states, in the DFT code (288 atoms): 543 s on 60 vCPUs (AMD EPYC).", "HSE06 single point of a clean dipole, with a search for lower electronic states, in the DFT code (288 atoms): 3,396 s on 60 vCPUs (Intel Xeon).", "dielectric-dependent r²SCAN hybrid single point of a clean dipole, with a search for lower electronic states, in the DFT code (288 atoms): 1,618 s on 60 vCPUs (AMD EPYC).", "a search for other forms of the cores, with the learned potential PET-MAD, 2 runs (288 atoms): 488 to 600 s each on 16 vCPUs (AMD EPYC).", "r²SCAN single point of the perfect supercell, with a search for lower electronic states, in the DFT code (288 atoms): 23 s on one H200.", "HSE06 single point of the perfect supercell, with a search for lower electronic states, in the DFT code (288 atoms): 30 s on one H200.", "dielectric-dependent r²SCAN hybrid single point of the perfect supercell, with a search for lower electronic states, in the DFT code (288 atoms): 36 s on one H200."]}